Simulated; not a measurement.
{"film": "amorphous In–Ga–Zn oxide (In:Ga:Zn = 1:3:2)", "defect": "one H in an oxygen vacancy", "series": "Single H atoms in oxygen vacancies in amorphous In–Ga–Zn oxide (In:Ga:Zn = 1:3:2), from site to site", "method": "Plane-wave PAW DFT in our DFT code, at the one k-point (¼, ¼, ¼) and at the film's own fixed lattice. r²SCAN found the structures, with the middle of a smooth cutoff at 330 eV in the searches and then at 540 eV. HSE06, DD-PBE0 and HISS are single points at those structures, at 510 eV. DD-PBE0 has 1/ε∞ = 0.294 of exact exchange, by the film's calculated ε∞, and HISS is a double range-separated hybrid. An even number of electrons was relaxed without spin, and then tested for a lower magnetic state in r²SCAN, but in the hybrids only at saddles with a narrow gap. \"HSE06, relaxed\" is no single point, but has each structure converged again in HSE06. At each charge DFT relaxed starting structures about the site, and for a full shell that stayed there a learned potential proposed more. The lowest form at the site was taken, which needn't be the lowest in the cell. Where hops were searched, it then settled, step by step, into any lower minimum that it reaches with its electrons kept, either over less than 0.2 eV or, if that minimum is no hop away, by a way no higher than its lowest hop. Values are for the settled form unless they say otherwise. Only forms with the H on metal were searched, and a hydroxyl beside trapped electrons may lie lower. Further electrons count as the defect's if a metal within 4.2 Å of the H has a good share of them, so their trap may be a new bond beside it. Some starts at −1 moved metals or an O by 1 to 3 Å to make room for one, and how fast such a form arises is unknown. The learned potential followed up only the first round of those starts, and only where that gave a new or lower form. A hop moves an O or H by over 1.5 Å to another site, or changes what an H is bonded to. It keeps any trapped electrons at every minimum and saddle on its way, and in r²SCAN has a barrier back of at least 0.15 eV. Its barrier is r²SCAN's highest saddle over the start, with no zero-point energy or correction for images. Where it has several, those within 0.1 eV of that one were tested too, and some lower ones, as where its prefactor is large. Its rate adds the waiting time over any of them that lengthens the wait by a quarter or more in some method. An untested one may still be the slowest. A rate is along that one way, and counts no time in any minimum but the start. A hop's end may fall further. A single hop may be undone, so these aren't the activation energies of diffusion. Climbing-image nudged elastic bands (NEBs) ran towards the likeliest neighbouring minima. A saddle was sought at each hump, and any that converged was relaxed down both sides, until saddles, or NEBs with no hump, joined the two ends, or a few rounds had run. The lowest hops found are given, with each sort of end in turn. Rates are from harmonic transition-state theory with quantum modes and no thermal expansion, times Skodje and Truhlar's tunnelling factor for a parabolic barrier. A prefactor is one saddle's rate divided by exp(−barrier/kT), so it includes the zero-point energy, which the barrier leaves out. Every method's rate has r²SCAN's prefactor, in which any other mode within 15 cm⁻¹ of zero counts as 15. The modes are the whole cell's, at the lower cutoff. Structures and charges are r²SCAN's. In, Ga and Zn count as bonded to O within 2.65, 2.35 and 2.5 Å, and to H within 2.45, 2.2 and 2.25. A bond to O is broken or made if it passes that by 0.15 Å on both sides. Coordinates are in Å from the O, the vacant site, the H or the middle of two H.", "film's_making": "The film is modelled by 8 cubic, periodic and stoichiometric cells of 168 atoms, with no surface and no hydrogen of their own. A learned potential cooled each from a melt, at 10 K/ps from 1,900 to 700 K, at no pressure. r²SCAN relaxed the cells to zero pressure, though a cube keeps a shear stress of about 1 GPa, and aged them: it put a vacancy (neutral, and +2) or a proton at each O, or a hydride beside each metal atom, relaxed, undid that and relaxed again, and kept any form that was over 0.04 eV lower with no O–O or metal–metal bond. A wider search can still find lower ones. A sputtered or ALD film isn't made so, and its structure may differ.", "known_errors": "At 34 sites r²SCAN's search was repeated with twice the effort and another seed. Of their 50 lowest barriers, 37 stayed within 0.05 eV. The rest moved by a median of 24%, and three several-fold, mostly as the defect began in another form. At the full cutoff and with opposite finite differences, 12 hops' r²SCAN prefactors moved by 0.08 of a decade (root mean square; 20%), but the harmonic approximation itself wasn't tested. Converged again in cells eight times as large, in r²SCAN at the lower cutoff, 61 barriers moved by 0.10 eV (root mean square; 12% of their mean), and most where the defect rearranges the film widely. Nine more had saddles whose filled level lay over r²SCAN's conduction edge or within 0.3 eV of it, and at least four of those ionised. Even with their electrons kept at the defect, the nine fell by 25% on average (17% in HSE06 at those structures), and two by over 75%. At the same structures, 31 r²SCAN barriers differed in VASP by 0.05 eV (root mean square; 6%). Against the RPA at the same structures, 36 barriers of defects with H were on average 12% lower in r²SCAN, and 7 to 8% in HSE06 and DD-PBE0, while HISS's scattered by 12%. For 24 of bare vacancies, the root mean square difference was 5% in HSE06 and DD-PBE0, 10% in r²SCAN and 14% in HISS.", "lab_check": "We found no measured barrier or rate that is known to be this defect's, so these values are unchecked. Models of films' anneals and transistors' drift that were built on like calculations have missed their tests against measurements.", "cell": {"atoms": "In12 Ga36 Zn24 O96", "side_Å": 12.89, "film's_density_g/cm³": 5.48}, "site": "cell 5, site 78 (InGaZn2), an O that was chosen at random, apart from its cell's others", "charges": [{"charge": "+1", "start": {"vacant_O_site_in_the_perfect_film": {"its_metals_(and_how_many_O_each_has)": "Ga at 1.79 Å (4 O), Zn at 1.94 Å (4 O), Zn at 2.10 Å (5 O), In at 2.41 Å (6 O)", "Bader_charge_e": -1.31, "electron's_potential_energy_over_the_mean_at_O_eV": 0.16}, "hydrogen_is": "H on metal", "hydrogen": [{"nearest_O_Å": 2.527, "its_metals": "Ga at 1.56 Å (3 O), Zn at 1.91 Å (3 O)", "Bader_charge_e": -0.43}]}, "search": "36 relaxations at neighbouring places, 28 NEBs and 37 saddles", "hops": [{"hop": "from H on metal to a hydroxyl", "saddles_on_the_way": 1, "H_moves_Å": [2.53], "film's_change": {"furthest_move": "Zn by 0.56 Å", "move_over_0.5_Å": "1 Zn"}, "saddle": {"its_unstable_mode_moves_most": "H", "hydrogen": [{"nearest_O_Å": 1.373, "next_O_Å": 2.67, "between_those_O_Å": 2.91, "nearest_O's_metals": "Ga at 1.87 Å (4 O), Ga at 1.98 Å (4 O), Zn at 2.09 Å (4 O)", "its_metals": "Ga at 1.72 Å (3 O)", "Bader_charge_e": 0.1}], "atoms_within_3.5_Å_of_the_moving_H_xyz": "H 0.00 0.00 0.00; O -1.02 -0.40 0.83; Ga 1.12 1.05 -0.77; Zn 0.31 -1.85 1.54; Ga -2.30 -0.77 -0.48; O -1.26 -1.37 -1.91; O 1.93 1.61 0.93; Zn 0.59 -1.57 -2.23; O -0.08 2.24 -1.80; O 2.22 -1.37 1.64; Ga -1.97 0.40 2.37; Ga 2.44 0.41 2.25", "imaginary_wavenumber_cm⁻¹": 1068}, "end": {"hydrogen_is": "a hydroxyl", "hydrogen": [{"nearest_O_Å": 0.973, "next_O_Å": 2.37, "between_those_O_Å": 3.27, "nearest_O's_metals": "Ga at 1.94 Å (4 O), Ga at 2.02 Å (4 O), Zn at 2.30 Å (4 O)", "Bader_charge_e": 0.59}], "trapped_electrons": {"of_the_highest_filled_level": "Ga with 3 O has 24% (and gains 0.84 e), Zn with 3 O has 17% (and gains 0.34 e)", "closest_of_those_metals": "Ga–Zn at 2.45 Å, against 3.27 in the perfect film"}}, "end_over_the_start_eV": {"r²SCAN": 0.2, "HSE06": 0.15, "DD-PBE0": 0.18, "HISS": 0.29, "HSE06, relaxed": 0.15}, "barrier_eV": {"r²SCAN": 1.15, "HSE06": 1.2, "DD-PBE0": 1.26, "HISS": 1.41, "HSE06, relaxed": 1.2}, "barrier's_range_across_methods": {"eV": 0.26, "percent_of_their_mean": 21}, "zero-point_change_eV": -0.08, "rates": {"100 °C": {"prefactor_THz": 270.0, "log10_of_the_rate_per_second": {"r²SCAN": -1.1, "HSE06": -1.8, "DD-PBE0": -2.6, "HISS": -4.7, "HSE06, relaxed": -1.8}, "range_in_decades": 3.5, "H's_rate_over_D's": 3.1}, "250 °C": {"prefactor_THz": 100.0, "log10_of_the_rate_per_second": {"r²SCAN": 2.9, "HSE06": 2.5, "DD-PBE0": 1.9, "HISS": 0.4, "HSE06, relaxed": 2.5}, "range_in_decades": 2.5, "H's_rate_over_D's": 2.1}, "400 °C": {"prefactor_THz": 71.0, "log10_of_the_rate_per_second": {"r²SCAN": 5.2, "HSE06": 4.9, "DD-PBE0": 4.4, "HISS": 3.3, "HSE06, relaxed": 4.9}, "range_in_decades": 2.0, "H's_rate_over_D's": 1.8}}}, {"hop": "from H on metal to a hydroxyl", "saddles_on_the_way": 1, "H_moves_Å": [3.26], "film's_change": {"furthest_move": "Ga by 0.95 Å", "move_over_0.5_Å": "2 Ga and 1 Zn", "bonds_broken": "2 Ga–O", "bonds_made": "2 Ga–O"}, "saddle": {"its_unstable_mode_moves_most": "H", "hydrogen": [{"nearest_O_Å": 1.366, "next_O_Å": 2.53, "between_those_O_Å": 2.83, "nearest_O's_metals": "Ga at 1.91 Å (4 O), Ga at 1.95 Å (4 O), Zn at 2.14 Å (3 O)", "its_metals": "Zn at 1.73 Å (3 O), Ga at 1.86 Å (3 O)", "Bader_charge_e": 0.05}], "atoms_within_3.5_Å_of_the_moving_H_xyz": "H 0.00 0.00 0.00; O -1.03 -0.83 -0.35; Zn 1.03 -1.09 -0.88; Ga 1.22 1.32 0.48; Ga -2.23 -0.27 1.08; O -0.95 0.04 2.34; O 0.03 2.57 -0.40; Ga -1.88 -0.76 -2.06; Zn -1.89 1.96 -1.18; O 1.90 -2.46 0.08; O -1.45 0.89 -2.71; Zn 0.31 -1.42 2.87; O -3.11 0.97 0.02; O 2.59 2.10 -0.57; O 1.52 -1.48 -2.67; O 1.86 1.81 2.24", "imaginary_wavenumber_cm⁻¹": 1236}, "end": {"hydrogen_is": "a hydroxyl", "hydrogen": [{"nearest_O_Å": 0.973, "next_O_Å": 2.28, "between_those_O_Å": 3.1, "nearest_O's_metals": "Ga at 1.89 Å (4 O), Zn at 2.05 Å (3 O)", "Bader_charge_e": 0.59}], "trapped_electrons": {"of_the_highest_filled_level": "Ga with 3 O has 25% (and gains 0.78 e), Zn with 3 O has 19% (and gains 0.37 e)", "closest_of_those_metals": "Ga–Zn at 2.46 Å, against 3.27 in the perfect film"}}, "end_over_the_start_eV": {"r²SCAN": -0.13, "HSE06": -0.16, "DD-PBE0": -0.13, "HISS": -0.02, "HSE06, relaxed": -0.16}, "barrier_eV": {"r²SCAN": 1.39, "HSE06": 1.44, "DD-PBE0": 1.5, "HISS": 1.67, "HSE06, relaxed": 1.44}, "barrier's_range_across_methods": {"eV": 0.28, "percent_of_their_mean": 19}, "zero-point_change_eV": -0.08, "rates": {"100 °C": {"prefactor_THz": 440.0, "log10_of_the_rate_per_second": {"r²SCAN": -4.2, "HSE06": -4.8, "DD-PBE0": -5.6, "HISS": -7.9, "HSE06, relaxed": -4.8}, "range_in_decades": 3.7, "H's_rate_over_D's": 3.8}, "250 °C": {"prefactor_THz": 140.0, "log10_of_the_rate_per_second": {"r²SCAN": 0.7, "HSE06": 0.3, "DD-PBE0": -0.3, "HISS": -1.9, "HSE06, relaxed": 0.3}, "range_in_decades": 2.7, "H's_rate_over_D's": 2.2}, "400 °C": {"prefactor_THz": 90.0, "log10_of_the_rate_per_second": {"r²SCAN": 3.5, "HSE06": 3.2, "DD-PBE0": 2.7, "HISS": 1.5, "HSE06, relaxed": 3.2}, "range_in_decades": 2.1, "H's_rate_over_D's": 1.8}}}, {"hop": "H moves among the metals", "saddles_on_the_way": 1, "H_moves_Å": [3.68], "film's_change": {"furthest_move": "O by 0.71 Å", "move_over_0.5_Å": "1 O and 1 Ga", "bonds_broken": "1 Zn–O"}, "saddle": {"its_unstable_mode_moves_most": "H", "hydrogen": [{"nearest_O_Å": 2.388, "its_metals": "Ga at 1.57 Å (3 O), Zn at 2.08 Å (4 O)", "Bader_charge_e": -0.36}], "atoms_within_3.5_Å_of_the_moving_H_xyz": "H 0.00 0.00 0.00; Ga 1.26 -0.47 -0.82; Zn -0.91 1.45 -1.19; O 0.21 0.01 -2.38; O -1.85 1.51 0.53; O 2.36 -0.55 0.77; O 0.73 2.00 1.53; O -0.66 -2.46 0.66; Ga -0.87 1.31 2.11; O -0.62 -0.36 2.83; Ga 2.37 1.20 1.48; Ga -1.59 -1.71 2.14; O 2.73 -0.35 -1.97; Zn -1.70 -0.54 -2.90; Ga -1.87 -2.80 -0.66", "imaginary_wavenumber_cm⁻¹": 122}, "end": {"hydrogen_is": "H on metal", "hydrogen": [{"nearest_O_Å": 2.419, "its_metals": "Ga at 1.62 Å (3 O), Zn at 1.76 Å (3 O)", "Bader_charge_e": -0.46}]}, "end_over_the_start_eV": {"r²SCAN": 1.73, "HSE06": 1.76, "DD-PBE0": 1.79, "HISS": 1.87, "HSE06, relaxed": 1.76}, "barrier_eV": {"r²SCAN": 1.89, "HSE06": 1.92, "DD-PBE0": 1.95, "HISS": 2.05, "HSE06, relaxed": 1.92}, "barrier's_range_across_methods": {"eV": 0.15, "percent_of_their_mean": 8}, "zero-point_change_eV": -0.02, "rates": {"100 °C": {"prefactor_THz": 16.0, "log10_of_the_rate_per_second": {"r²SCAN": -12.4, "HSE06": -12.8, "DD-PBE0": -13.1, "HISS": -14.5, "HSE06, relaxed": -12.8}, "range_in_decades": 2.1, "H's_rate_over_D's": 1.1}, "250 °C": {"prefactor_THz": 16.0, "log10_of_the_rate_per_second": {"r²SCAN": -5.1, "HSE06": -5.3, "DD-PBE0": -5.6, "HISS": -6.5, "HSE06, relaxed": -5.3}, "range_in_decades": 1.5, "H's_rate_over_D's": 1.1}, "400 °C": {"prefactor_THz": 15.0, "log10_of_the_rate_per_second": {"r²SCAN": -1.0, "HSE06": -1.2, "DD-PBE0": -1.4, "HISS": -2.1, "HSE06, relaxed": -1.2}, "range_in_decades": 1.1, "H's_rate_over_D's": 1.1}}}]}], "note_on_the_runs": "A run of rough relaxations has up to four, with the time of all and the steps of the longest.", "run_times": ["rough r²SCAN relaxations of a search, in our DFT code, 9 runs (168 atoms): 293 to 781 s each on 8 vCPUs (AMD EPYC).", "rough r²SCAN bands, with their saddles and descents, in our DFT code, 28 runs (168 atoms): 170 to 1,807 s each on 8 vCPUs (AMD EPYC).", "r²SCAN saddle search and single point, in our DFT code, 3 runs (168 atoms): 243 to 282 s each on 8 vCPUs (AMD EPYC).", "single points in HSE06, DD-PBE0, HISS, with the search for lower states, in our DFT code, 6 runs (168 atoms): 36 to 68 s each on one H200.", "HSE06 saddle search and single point, in our DFT code, 3 runs (168 atoms): 26 to 31 s each on one H200.", "r²SCAN relaxation and single point, in our DFT code, 3 runs (168 atoms): 211 to 248 s each on 8 vCPUs (AMD EPYC).", "HSE06 relaxation and single point, in our DFT code, 3 runs (168 atoms): 20 to 27 s each on one H200.", "the whole cell's rough r²SCAN force constants, by finite differences, in our DFT code, 4 runs (168 atoms): 166 to 190 s each on one H200."]}